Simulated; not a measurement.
{"formula": "ScRuGa", "space_group": "P-62m", "property": "Bader charges", "method": {"name": "r²SCAN, with Bader's analysis of the density", "program": "our DFT code", "known_error": "In our tests on over 100 crystals, our DFT code's and VASP's mean charges of an element differed by 0.01 e in the median, and by about 0.3 e at most, in perchlorates, where our DFT code's match a calculation with all the electrons."}, "notes": ["Sites are numbered by element in the order of the structure's list, and are given only where an element's atoms differ by 0.05 e or more.", "A Bader charge is not an oxidation state: in a salt it's usually smaller, and in an alloy it also counts how the atoms share the space.", "Our own script averages the atoms' charges, and gives any maximum of the density on a bond between two like atoms of a non-metal or metalloid to those atoms.", "Electrons between the atoms, as in an electride, count as an atom's unless the density has a maximum there."], "caution": "The crystal's structure or ground state is in some doubt; see the notes after the results.", "values": {"mean_charges_e": {"Sc": 1.57, "Ru": -1.1, "Ga": -0.47}, "charges_of_unlike_sites_e": {"Ga1": -0.04, "Ga2": -0.68}, "mean_basin_volumes_Å3": {"Sc": 10.4, "Ru": 21.6, "Ga": 16.6}}, "structure": {"cell": {"a": 7.125, "c": 3.319}, "sites": [["Sc", "3f", 0.3815, 0, 0], ["Ru", "3g", 0.7339, 0, 0.5], ["Ga", "1a", 0, 0, 0], ["Ga", "2d", "1/3", "2/3", 0.5]], "relaxed_in": "r²SCAN", "starting_structure": "a guess, made by putting other elements into another crystal's structure, and relaxing or resizing it with learned potentials"}, "ground_state": {"method": "r²SCAN", "program": "our DFT code", "energy_above_hull_meV_per_atom": 0, "magnetic_order": "none"}, "notes_on_the_results": {"notes": ["The remaining notes are on the crystal's structure and ground state.", "Learned potentials relaxed some other structures of this formula and put them higher, and DFT didn't calculate them, so one may still be lower."]}, "run_times": {"this_property": ["Our DFT code, r²SCAN single point with Bader charges (9 atoms, 735 k-points): 64 s on 4 vCPUs (Intel Xeon)."]}}